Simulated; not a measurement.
{"series": "Wet etching by H₃O⁺ (hydrolysis), with 3 further water molecules: Si(NH₂)₃ bound to SiH₃ through a bridge", "what_changes": "the bridge", "about": "These values are gathered from the members' own records, and the series may have further members that aren't given here. A pair of members is compared in the methods that have both. The methods disagree on it if two put it in opposite orders, each by more than any stated margin, and it's otherwise too close to tell if one is within that margin. Signs are counted likewise. A percentage is null where the mean size is within the margin. Agreement between methods doesn't show that they're right.", "quantities": [{"quantity": "the free-energy barrier at 25 °C, in kJ/mol, as the largest rise from the separate reactants, their complex or an intermediate", "methods_and_checks": ["Each cluster is a free molecule, whose name gives the bond that breaks after a dash, or as atoms 1 and 2 of its SMILES, and one step's rate isn't a film's etch rate. The functionals' values are def2-TZVPD single points by PySCF 2.15.1, in SMD water unless another continuum is named, on B3LYP-D4's structures, which a learned potential proposed, and with B3LYP-D4's vibrations. Any CCSD(T) is Psi4 1.11's DLPNO, with MP2's correction to the basis limit and ωB97M-V's solvation. The separate reactants are the cluster alone, and the etchant with its waters, each at 1 mol/L but for water, which is pure. Every method's barrier is along the path whose top is the lowest found by ωB97M-V, though it may start from a minimum beside that path, and every method's highest free energy is on that same path, which needn't be the lowest by the other methods. These calculations missed their check against measurements. ωB97M-V's barriers are 13 kJ/mol (17%) off on average for molecules in water, and order 49 of 53 clearly different pairs rightly, but its differences are about as far off as the measured ones are large. Against films' etch rates it's 27 kJ/mol (30%) off for Si, Ge and their compounds, and 44 (54%) too low for metals' oxides. It orders only 24 of 35 clear pairs of films rightly, and wrongly makes nitride faster than silica in dilute HF, and Ge slower than Si in H₂O₂.", "Water's own path also runs in such a bath, so a barrier above water's doesn't mean that this etchant slows the step."]}, {"quantity": "the path's highest free energy above the separate reactants at 25 °C, in kJ/mol", "methods_and_checks": ["Each cluster is a free molecule, whose name gives the bond that breaks after a dash, or as atoms 1 and 2 of its SMILES, and one step's rate isn't a film's etch rate. The functionals' values are def2-TZVPD single points by PySCF 2.15.1, in SMD water unless another continuum is named, on B3LYP-D4's structures, which a learned potential proposed, and with B3LYP-D4's vibrations. Any CCSD(T) is Psi4 1.11's DLPNO, with MP2's correction to the basis limit and ωB97M-V's solvation. The separate reactants are the cluster alone, and the etchant with its waters, each at 1 mol/L but for water, which is pure. Every method's barrier is along the path whose top is the lowest found by ωB97M-V, though it may start from a minimum beside that path, and every method's highest free energy is on that same path, which needn't be the lowest by the other methods. These calculations missed their check against measurements. ωB97M-V's barriers are 13 kJ/mol (17%) off on average for molecules in water, and order 49 of 53 clearly different pairs rightly, but its differences are about as far off as the measured ones are large. Against films' etch rates it's 27 kJ/mol (30%) off for Si, Ge and their compounds, and 44 (54%) too low for metals' oxides. It orders only 24 of 35 clear pairs of films rightly, and wrongly makes nitride faster than silica in dilute HF, and Ge slower than Si in H₂O₂.", "Water's own path also runs in such a bath, so a barrier above water's doesn't mean that this etchant slows the step."], "members": [{"member": "Si(NH₂)₃–OSiH₃", "ωB97M-V": 3.0, "PBE0-D3(BJ)": 0.9, "r²SCAN-D4": -0.3, "LC-ωPBE-D3(BJ)": 1.7, "ωB97M-V in C-PCM": 2.6}, {"member": "Si(NH₂)₃–NHSiH₃", "ωB97M-V": 1.2, "PBE0-D3(BJ)": -4.2, "r²SCAN-D4": -4.4, "LC-ωPBE-D3(BJ)": -4.1, "CCSD(T)": 5.3, "ωB97M-V in C-PCM": 1.7}, {"member": "Si(NH₂)₃–N(SiH₃)₂", "ωB97M-V": 8.0, "PBE0-D3(BJ)": -3.9, "r²SCAN-D4": -3.6, "LC-ωPBE-D3(BJ)": -0.2, "CCSD(T)": 14.3, "ωB97M-V in C-PCM": 7.8}, {"member": "Si(NH₂)₃–CH₂SiH₃", "ωB97M-V": 53.4, "PBE0-D3(BJ)": 47.5, "r²SCAN-D4": 34.4, "LC-ωPBE-D3(BJ)": 54.4, "ωB97M-V in C-PCM": 56.9}], "agreement": {"margin": 4.0, "all methods": {"on_each_member's_sign": {"agree": 1, "disagree": 1, "too_close_to_tell": 2}, "on_each_pair's_order": {"agree": 3, "disagree": 1, "too_close_to_tell": 2}}, "PBE0-D3(BJ) against ωB97M-V": {"on_each_member's_sign": {"agree": 1, "disagree": 0, "too_close_to_tell": 3}, "on_each_pair's_order": {"agree": 3, "disagree": 1, "too_close_to_tell": 2}, "mean_difference": -6.33, "mean_absolute_difference_as_percent_of_the_mean_size": 38.6, "mean_absolute_difference_in_changes_between_members_as_percent_of_their_mean_size": 18.5}, "r²SCAN-D4 against ωB97M-V": {"on_each_member's_sign": {"agree": 1, "disagree": 0, "too_close_to_tell": 3}, "on_each_pair's_order": {"agree": 3, "disagree": 0, "too_close_to_tell": 3}, "mean_difference": -9.88, "mean_absolute_difference_as_percent_of_the_mean_size": 60.2, "mean_absolute_difference_in_changes_between_members_as_percent_of_their_mean_size": 32.9}, "LC-ωPBE-D3(BJ) against ωB97M-V": {"on_each_member's_sign": {"agree": 1, "disagree": 0, "too_close_to_tell": 3}, "on_each_pair's_order": {"agree": 3, "disagree": 0, "too_close_to_tell": 3}, "mean_difference": -3.45, "mean_absolute_difference_as_percent_of_the_mean_size": 24.1, "mean_absolute_difference_in_changes_between_members_as_percent_of_their_mean_size": 19.6}, "ωB97M-V in C-PCM against ωB97M-V": {"on_each_member's_sign": {"agree": 2, "disagree": 0, "too_close_to_tell": 2}, "on_each_pair's_order": {"agree": 5, "disagree": 0, "too_close_to_tell": 1}, "mean_difference": 0.85, "mean_absolute_difference_as_percent_of_the_mean_size": 7.0, "mean_absolute_difference_in_changes_between_members_as_percent_of_their_mean_size": 7.7}, "CCSD(T) against ωB97M-V": {"on_each_member's_sign": {"agree": 1, "disagree": 0, "too_close_to_tell": 1}, "on_each_pair's_order": {"agree": 1, "disagree": 0}, "mean_difference": 5.2, "mean_absolute_difference_as_percent_of_the_mean_size": 113.0, "mean_absolute_difference_in_changes_between_members_as_percent_of_their_mean_size": 32.4}}}]}